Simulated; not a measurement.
{"material": "Pnnm NiSb₂(101) on Fm-3m CaS(100)", "family": "metals on semiconductors and insulators", "design": {"substrate": "CaS", "film": "NiSb2", "fit": 1}, "method": "One abrupt interface between two stoichiometric slabs in vacuum, at 0 K, with the film strained to the substrate. Indices are on the axes of each space group's standard setting. Each crystal was relaxed beforehand in r²SCAN+rVV10 in VASP. The learned potential PET-MAD ranked its faces and endings, and with D3 chose the arrangement, and but for magnetic metals and some other magnets set the film's thinning and inner displacements and each slab's far face, which DFT holds as they are. r²SCAN+rVV10 in our DFT code (PAW, 480 eV, dipole correction) relaxed up to 6 Å on each side of the interface, and the same atoms of each slab alone, for up to three pairs of endings. The values are those of the pair with the highest work of separation less the cost of its two cuts, which is the potential's less what the bare slabs gain in DFT. Band edges are those of the unstrained bulk crystals in HSE06, plus any spin–orbit shift from r²SCAN in VASP, lined up by the atoms' potentials in each slab's middle, and followed to the interface along any field there.", "check_against_measurements": {"summary": "The barriers were compared with published measurements on 249 pairs, whatever face was measured and with a pair's two barriers related by its measured gap, and were 0.45 eV off for electrons and 0.53 for holes (root mean square), with the largest misses on wide gaps. Their differences between two substrates under one metal beat predicting none, though for electrons only narrowly without the gaps of over 5 eV, but those between two metals on one substrate didn't: they were 0.44 eV off against 0.38, though 70% of those measured at 0.2 eV or more had the right sign. The works were compared with those of 62 pairs, mostly from liquid drops on ceramics or glass and then raised by 28% (the median by which the solid metals' calculated surface energies exceed their liquids' measured surface tensions), and were 0.76 J/m² too high on average, most of all on nitrides, SiC and diamond, and their differences were worse than predicting none (1.04 against 0.54 J/m²). The dipole is unchecked. Where two metals' barriers were calculated to differ by 0.65 eV or more, the measured difference was typically a third of that, so a ranking of metals is the calculation's, and may not hold in real contacts. The 25 electron barriers that were calculated at 0.6 eV or less, with 1.5 eV or more for holes, were 0.5 eV too low on average. About a fifth of the library was added after this comparison: most of its magnets, ordered alloys and semimetals, every crystal of over 24 atoms, and those with Pr, Nd or a noble gas. Eleven electron barriers with those metals, seven of them Cr's, were then 0.77 eV off, or 0.43 without Cr on BN, which was 2.2 eV too low. Three more were stopped unfinished.", "properties": {"electron barrier": {"bar": "missed, with an error in a change of substrate of 0.63 eV, against a bar of 0.40 and 1.31 for predicting no change", "least_change_taken_as_resolved": "0.65 eV"}, "hole barrier": {"bar": "missed, with an error in a change of substrate of 0.80 eV, against a bar of 0.40 and 1.71 for predicting no change", "least_change_taken_as_resolved": "0.8 eV"}}, "failed": {"a barrier's change between two metals on one substrate": "an error of 0.44 eV, against a bar of 0.40 and 0.38 for predicting no change", "work of separation": "an error in a change of 1.04 J/m², against a bar of 0.45 and 0.54 for predicting no change"}}, "known_limit": "Against measurements of liquid metals on crystals with a gap, this method's works of separation did worse than predicting no change. They are those of ideal, clean faces, and can be many times the measured ones, above all on diamond, SiC and nitrides. Our DFT code often warns that a k-mesh, which is shifted off Γ, lacks the crystal's symmetry. For 107 bulk crystals with that warning, the HSE06 gaps were within 0.1 eV of VASP's. Its effect on the slabs is untested.", "warnings": ["Nothing tests how far the two crystals would react in time, or whether this interface could be grown. Other faces, endings or oxygen contents can give very different values."], "substrate": {"formula": "CaS", "space_group": "Fm-3m", "lattice_lengths_A": [5.684, 5.684, 5.684], "face": "(100)", "cells_in_the_ending": 1, "outer_planes_before_relaxing": "CaS, CaS at 2.8 Å", "on_the_relaxed_bare_face": "each element's outermost atom lies at a depth of 0.0 Å for S and 0.1 Å for Ca", "hse06_gap_eV": 3.4, "r2scan_rvv10_gap_without_spin_orbit_coupling_eV": 2.75, "spin_orbit_coupling_included": false, "bare_ionisation_energy_eV": 5.33, "bare_electron_affinity_eV": 1.94}, "film": {"formula": "NiSb2", "space_group": "Pnnm", "lattice_lengths_A": [5.172, 6.294, 3.848], "face": "(101)", "cells_in_the_ending": 1, "outer_planes_before_relaxing": "Sb₂, Ni₂ at 0.7 Å, Sb₂ at 1.4 Å", "on_the_relaxed_bare_face": "each element's outermost atom lies at a depth of 0.0 Å for Sb and 0.8 Å for Ni", "note": "The lattice lengths are the unstrained crystal's, and the bare levels the strained film's.", "bare_work_function_eV": 4.73}, "fit": "2 cells of NiSb₂(101) on 5 of CaS(100), with [11-1] along [01-3], in 80.8 Å² and 118 atoms; the film is strained by +1.0% and −1.4% in the plane and +0.3% along its normal", "values": {"electron_barrier_eV": 1.68, "hole_barrier_eV": 1.72, "work_of_separation_J_per_m2": 0.41, "shortest_distance_across_A": 2.9, "interface_dipole_eV": 1.11}, "standard_errors": {}, "definitions": {"electron_barrier_eV": "The substrate's conduction edge less the Fermi level.", "hole_barrier_eV": "The Fermi level less the substrate's valence edge.", "work_of_separation_J_per_m2": "The energy to part the interface into two relaxed slabs, with the film still strained.", "shortest_distance_across_A": "The shortest distance between an atom of the substrate and one of the film.", "interface_dipole_eV": "How far joining raises the film's levels against the substrate's, from where a common vacuum level puts them."}, "search": ["the learned potential PET-MAD, with D3's dispersion, relaxed 32 placings, and has a work of separation of 0.50 J/m² for this one", "CaS ends, before relaxing and in one cell of its face, in CaS, CaS at 2.8 Å", "NiSb₂ ends, before relaxing and in one cell of its face, in Sb₂, Ni₂ at 0.7 Å, Sb₂ at 1.4 Å"], "other_endings": [], "bonding": "shortest distance across 2.90 Å (Sb–S, the film's atom first); contacts within 1.17 times their covalent radii and 0.7 Å of both atoms' shortest: Sb–Ca 2.5 per nm² at 3.17–3.19 Å", "structure": {"cell_A": [[4.019, 8.039, 0.0], [-8.039, 4.019, 0.0], [0.0, 0.0, 44.8]], "symbols": "Ca S Ca S Ca S Ca S Ca S Ca S Ca S Ca S Ca S Ca S Ca S Ca S Ca S Ca S Ca S Ca S Ca S Ca S Ca S Ca S Ca S Ca S Ca S Ca S Ca S Ca S Ca S Ca S Ca S Ca S Ca S Ca S Ca S Ca S Ca S Sb Sb Ni Ni Sb Sb Sb Sb Ni Ni Sb Sb Sb Sb Ni Ni Sb Sb Sb Sb Ni Ni Sb Sb Sb Sb Ni Ni Sb Sb Sb Sb Ni Ni Sb Sb Sb Sb Ni Ni Sb Sb Sb Sb Ni Ni Sb Sb", "substrate_atoms": 70, "positions_from_the_learned_potential_A": [[-4.02, 4.02, 7.31], [-2.01, 6.03, 7.22], [-2.01, 6.03, 10.06], [-4.02, 4.02, 10.1], [-4.02, 4.02, 12.92], [-2.01, 6.03, 12.92], [-2.01, 6.03, 15.76], [-4.02, 4.02, 15.76], [-4.02, 4.02, 18.61], [-2.01, 6.03, 18.61], [-2.01, 6.02, 21.45], [-4.02, 4.0, 21.49], [-4.02, 4.11, 24.41], [-2.01, 6.02, 24.23], [-4.02, 8.04, 7.31], [-2.01, 10.05, 7.22], [-2.01, 10.05, 10.06], [-4.02, 8.04, 10.1], [-4.02, 8.04, 12.92], [-2.01, 10.05, 12.92], [-2.01, 10.05, 15.76], [-4.02, 8.04, 15.76], [-4.02, 8.04, 18.61], [-2.01, 10.05, 18.61], [-2.0, 10.06, 21.44], [-4.01, 8.05, 21.41], [-4.06, 8.0, 24.17], [-2.01, 10.06, 24.36], [-4.02, 12.06, 7.31], [-6.03, 6.03, 7.22], [-6.03, 6.03, 10.06], [-4.02, 12.06, 10.1], [0.0, 0.0, 12.92], [-6.03, 6.03, 12.92], [-6.03, 6.03, 15.76], [0.0, 0.0, 15.76], [0.0, 0.0, 18.61], [-6.03, 6.03, 18.61], [-6.02, 6.01, 21.44], [-0.0, 0.01, 21.47], [-0.0, 0.01, 24.33], [-6.06, 6.01, 24.23], [0.0, 4.02, 7.31], [2.01, 6.03, 7.22], [2.01, 6.03, 10.06], [0.0, 4.02, 10.1], [0.0, 4.02, 12.92], [2.01, 6.03, 12.92], [2.01, 6.03, 15.76], [0.0, 4.02, 15.76], [0.0, 4.02, 18.61], [2.01, 6.03, 18.61], [2.01, 6.05, 21.44], [-0.01, 4.01, 21.41], [0.04, 4.05, 24.17], [2.04, 6.07, 24.22], [0.0, 8.04, 7.31], [-2.01, 2.01, 7.22], [-2.01, 2.01, 10.06], [0.0, 8.04, 10.1], [0.0, 8.04, 12.92], [-2.01, 2.01, 12.92], [-2.01, 2.01, 15.76], [0.0, 8.04, 15.76], [0.0, 8.04, 18.61], [-2.01, 2.01, 18.61], [-2.02, 2.01, 21.43], [-0.01, 8.06, 21.48], [-0.02, 7.94, 24.33], [-2.05, 1.99, 24.34], [-3.96, 11.4, 37.58], [0.67, 7.56, 37.58], [-1.69, 7.74, 36.77], [2.3, 5.83, 36.77], [0.4, 4.21, 36.38], [-4.18, 7.89, 36.38], [2.22, 6.72, 34.49], [-1.21, 6.98, 34.49], [-1.66, 1.13, 33.89], [0.36, 5.1, 33.89], [-3.54, 9.58, 33.19], [-6.12, 7.27, 33.19], [0.15, 6.01, 31.48], [2.73, 8.32, 31.49], [0.29, 8.44, 30.76], [-3.74, 10.48, 30.78], [-5.6, 8.85, 30.22], [-2.17, 8.61, 30.21], [-3.9, 11.36, 28.28], [0.72, 7.62, 28.26], [-1.74, 7.82, 27.88], [2.29, 5.72, 27.93], [0.46, 4.18, 27.26], [-4.15, 7.96, 27.27], [-1.95, 5.37, 37.58], [-5.36, 5.55, 37.58], [0.32, 1.71, 36.77], [-3.73, 3.82, 36.77], [-1.61, 10.24, 36.38], [-2.17, 1.86, 36.38], [-3.81, 4.71, 34.49], [-7.24, 4.97, 34.49], [-3.67, 7.15, 33.89], [-5.67, 3.1, 33.89], [-1.53, 3.55, 33.19], [-0.09, 9.28, 33.19], [-5.87, 3.99, 31.49], [-3.3, 6.31, 31.49], [-5.75, 6.41, 30.8], [-1.75, 4.45, 30.81], [-3.6, 2.85, 30.14], [-0.17, 2.58, 30.19], [-1.9, 5.35, 28.34], [-5.34, 5.62, 28.32], [0.24, 1.77, 27.87], [-3.76, 3.73, 27.76], [-1.53, 10.18, 27.13], [-2.1, 1.99, 27.11]], "relaxed_positions_A": [[-4.02, 4.02, 7.31], [-2.01, 6.03, 7.22], [-2.01, 6.03, 10.06], [-4.02, 4.02, 10.1], [-4.02, 4.02, 12.92], [-2.01, 6.03, 12.92], [-2.01, 6.03, 15.76], [-4.02, 4.02, 15.76], [-4.02, 4.02, 18.61], [-2.01, 6.03, 18.61], [-2.02, 6.03, 21.44], [-4.02, 4.01, 21.47], [-4.03, 4.09, 24.35], [-2.02, 6.03, 24.24], [-4.02, 8.04, 7.31], [-2.01, 10.05, 7.22], [-2.01, 10.05, 10.06], [-4.02, 8.04, 10.1], [-4.02, 8.04, 12.92], [-2.01, 10.05, 12.92], [-2.01, 10.05, 15.76], [-4.02, 8.04, 15.76], [-4.02, 8.04, 18.61], [-2.01, 10.05, 18.61], [-2.01, 10.07, 21.44], [-4.02, 8.05, 21.4], [-4.06, 8.02, 24.16], [-2.03, 10.06, 24.31], [-4.02, 12.06, 7.31], [-6.03, 6.03, 7.22], [-6.03, 6.03, 10.06], [-4.02, 12.06, 10.1], [0.0, 0.0, 12.92], [-6.03, 6.03, 12.92], [-6.03, 6.03, 15.76], [0.0, 0.0, 15.76], [0.0, 0.0, 18.61], [-6.03, 6.03, 18.61], [-6.03, 6.02, 21.44], [-0.0, 0.01, 21.45], [-0.01, 0.02, 24.29], [-6.06, 6.03, 24.25], [0.0, 4.02, 7.31], [2.01, 6.03, 7.22], [2.01, 6.03, 10.06], [0.0, 4.02, 10.1], [0.0, 4.02, 12.92], [2.01, 6.03, 12.92], [2.01, 6.03, 15.76], [0.0, 4.02, 15.76], [0.0, 4.02, 18.61], [2.01, 6.03, 18.61], [2.01, 6.05, 21.43], [-0.01, 4.01, 21.41], [0.02, 4.07, 24.17], [2.02, 6.08, 24.22], [0.0, 8.04, 7.31], [-2.01, 2.01, 7.22], [-2.01, 2.01, 10.06], [0.0, 8.04, 10.1], [0.0, 8.04, 12.92], [-2.01, 2.01, 12.92], [-2.01, 2.01, 15.76], [0.0, 8.04, 15.76], [0.0, 8.04, 18.61], [-2.01, 2.01, 18.61], [-2.03, 2.01, 21.43], [-0.01, 8.06, 21.45], [-0.03, 7.97, 24.28], [-2.06, 2.01, 24.32], [-4.08, 11.34, 37.64], [0.55, 7.5, 37.64], [-1.81, 7.67, 36.84], [2.17, 5.76, 36.84], [0.27, 4.15, 36.44], [-4.3, 7.82, 36.44], [2.1, 6.66, 34.56], [-1.34, 6.91, 34.56], [-1.79, 1.06, 33.96], [0.24, 5.04, 33.95], [-3.66, 9.51, 33.26], [-6.24, 7.2, 33.25], [0.07, 5.94, 31.53], [2.63, 8.28, 31.57], [0.2, 8.38, 30.83], [-3.83, 10.43, 30.85], [-5.68, 8.8, 30.26], [-2.25, 8.58, 30.24], [-3.78, 11.38, 28.35], [0.83, 7.66, 28.32], [-1.62, 7.84, 27.97], [2.41, 5.73, 28.0], [0.6, 4.2, 27.3], [-4.0, 7.97, 27.33], [-2.07, 5.31, 37.64], [-5.48, 5.49, 37.64], [0.2, 1.64, 36.84], [-3.85, 3.75, 36.84], [-1.74, 10.17, 36.44], [-2.29, 1.8, 36.44], [-3.93, 4.65, 34.56], [-7.36, 4.9, 34.56], [-3.8, 7.09, 33.96], [-5.79, 3.03, 33.95], [-1.65, 3.48, 33.26], [-0.21, 9.21, 33.25], [-5.95, 3.92, 31.54], [-3.39, 6.28, 31.52], [-5.83, 6.36, 30.86], [-1.83, 4.41, 30.86], [-3.68, 2.79, 30.19], [-0.27, 2.52, 30.26], [-1.76, 5.35, 28.37], [-5.22, 5.65, 28.35], [0.35, 1.8, 28.02], [-3.63, 3.74, 27.9], [-1.4, 10.24, 27.23], [-1.96, 1.99, 27.22]], "largest_force_eV_per_A": 0.037}, "run_times": ["structure search with the learned potential PET-MAD and D3 (118 atoms): 123 s on 16 vCPUs (AMD EPYC).", "r²SCAN+rVV10 potentials and edges of a bulk crystal in our DFT code (2 atoms): 4 s on 16 vCPUs (AMD EPYC).", "HSE06 band edges of a bulk crystal in our DFT code (2 atoms): 10 s on 16 vCPUs (Intel Xeon).", "r²SCAN+rVV10 relaxation of a slab in our DFT code, 3 runs (48 to 118 atoms): 49 to 274 s each on 16 vCPUs (AMD EPYC, Intel Xeon).", "r²SCAN+rVV10 single point of a slab in our DFT code, 3 runs (48 to 118 atoms): 39 to 255 s each on 16 vCPUs (AMD EPYC, Intel Xeon)."]}